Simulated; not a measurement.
{"series": "Core-level shifts of the host's atoms around a guest on a site of Ga next to an interstitial F in crystalline InGaZnO₄, with Ga and Zn ordered in rows", "what_changes": "the guest and the charge, and with them at times the shape or the kind of site", "about": "These values are gathered from the members' own records, and the series may have further members that aren't given here. A pair of members is compared in the methods that have both. The methods disagree on it if two put it in opposite orders, each by more than any stated margin, and it's otherwise too close to tell if one is within that margin. Signs are counted likewise. A percentage is null where the mean size is within the margin. Agreement between methods doesn't show that they're right.", "quantities": [{"quantity": "the O 1s shift of any O that is bonded to H, or else of the defect's own O, or else of the one whose bonds it changes most, or if our count of bonds finds none, of the one within 5.5 Å that has the largest initial-state shift, against its own site in the perfect crystal (or, if it's on none, the mean of the sites), in eV", "methods_and_checks": ["Each is a ΔSCF shift in VASP, with a whole core hole, on r²SCAN's structure in a cell of 168 sites, and is positive for a higher binding energy. A small v is a vacancy. This method missed its lab check: r²SCAN's shifts of hosts' atoms were a mean 56% off those measured for the same bonds at surfaces, at interfaces and in films, mostly too large at charged defects and too small at neutral ones, and its shifts of guests were 89% off. That of Si–H in silicon had the wrong sign, and no metal's line was checked."], "members": [{"member": "Al_Ga–F_i(-1)", "note": "The O is on or near a site of its own, 1.9 Å from the nearest part of the defect, and has 1 Ga at 1.81 Å, 1 Al at 1.90 Å, 2 Zn at 2.18 Å and 1 F at 2.27 Å.", "r²SCAN": -1.04, "HSE06": -1.07, "PBEsol": -1.0}, {"member": "Sn_Ga–F_i(0)", "note": "The O is on or near a site of its own, 2.1 Å from the nearest part of the defect, and has 1 Ga at 1.91 Å, 2 Zn at 2.04 to 2.05 Å and 1 Sn at 2.14 Å. Another O's initial-state shift in r²SCAN is the other way, -0.44 eV against this one's +0.47.", "r²SCAN": 0.41, "HSE06": 0.43, "PBEsol": 0.36}], "agreement": {"margin": 0.1, "all methods": {"on_each_member's_sign": {"agree": 2, "disagree": 0}, "on_each_pair's_order": {"agree": 1, "disagree": 0}}, "HSE06 against r²SCAN": {"on_each_member's_sign": {"agree": 2, "disagree": 0}, "on_each_pair's_order": {"agree": 1, "disagree": 0}, "mean_difference": -0.005, "mean_absolute_difference_as_percent_of_the_mean_size": 3.4, "mean_absolute_difference_in_changes_between_members_as_percent_of_their_mean_size": 3.4}, "PBEsol against r²SCAN": {"on_each_member's_sign": {"agree": 2, "disagree": 0}, "on_each_pair's_order": {"agree": 1, "disagree": 0}, "mean_difference": -0.005, "mean_absolute_difference_as_percent_of_the_mean_size": 6.2, "mean_absolute_difference_in_changes_between_members_as_percent_of_their_mean_size": 6.2}}}]}